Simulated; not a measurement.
{"series": "Pairs of N on a site of O with a defect on a site of O in bixbyite In2O3, at the charge +1", "what_changes": "the partner", "about": "These values are gathered from the members' own records, and the series may have further members that aren't given here. A pair of members is compared in the methods that have both. The methods disagree on it if two put it in opposite orders, each by more than any stated margin, and it's otherwise too close to tell if one is within that margin. Signs are counted likewise. A percentage is null where the mean size is within the margin. Agreement between methods doesn't show that they're right.", "quantities": [{"quantity": "the relaxation volume with the Fermi level tied to the conduction band's edge, in Å³", "methods_and_checks": ["Plane-wave PAW DFT, from supercells' stresses, with each method on its own lattice. Against measurements, and as a share of their mean size, HSE06 missed the volumes of 12 dopants in Si, Ge, GaAs and diamond by 20% on average, the pressure shifts of 16 levels in Si, Ge, GaAs and InP by 19%, and the traceless dipoles of 6 defects in Si and diamond by 26%, with every clear sign right. Most of those levels' shifts are largely the band's own. No other host was checked, and so no oxide or nitride."], "members": [{"member": "F on a site of O", "HSE06": 10.7, "DD-r²SCAN": 10.3, "r²SCAN": 10.0}, {"member": "N on a site of O", "HSE06": 9.9, "DD-r²SCAN": 9.5, "r²SCAN": 9.6}, {"member": "a vacancy of O", "HSE06": 10.2, "DD-r²SCAN": 9.8, "r²SCAN": 9.7}], "agreement": {"margin": 0.7, "all methods": {"on_each_member's_sign": {"agree": 3, "disagree": 0}, "on_each_pair's_order": {"agree": 0, "disagree": 0, "too_close_to_tell": 3}}, "DD-r²SCAN against HSE06": {"on_each_member's_sign": {"agree": 3, "disagree": 0}, "on_each_pair's_order": {"agree": 1, "disagree": 0, "too_close_to_tell": 2}, "mean_difference": -0.4, "mean_absolute_difference_as_percent_of_the_mean_size": 3.9, "mean_absolute_difference_in_changes_between_members_as_percent_of_their_mean_size": null}, "r²SCAN against HSE06": {"on_each_member's_sign": {"agree": 3, "disagree": 0}, "on_each_pair's_order": {"agree": 0, "disagree": 0, "too_close_to_tell": 3}, "mean_difference": -0.5, "mean_absolute_difference_as_percent_of_the_mean_size": 4.9, "mean_absolute_difference_in_changes_between_members_as_percent_of_their_mean_size": null}}}]}